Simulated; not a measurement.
{"material": "P-3m1 Rb₂PtC₂(10-10) on P-31m CaSb₂O₆(10-12)", "family": "junctions of semiconductors and insulators", "design": {"substrate": "CaSb2O6", "film": "Rb2PtC2", "fit": 1}, "method": "One abrupt interface between two stoichiometric slabs in vacuum, at 0 K, with the film strained to the substrate. Indices are on the axes of each space group's standard setting. Each crystal was relaxed beforehand in r²SCAN+rVV10 in VASP. The learned potential PET-MAD ranked its faces and endings, and with D3 chose the arrangement, and but for magnetic metals and some other magnets set the film's thinning and inner displacements and each slab's far face, which DFT holds as they are. r²SCAN+rVV10 in our DFT code (PAW, 480 eV, dipole correction) relaxed up to 6 Å on each side of the interface, and the same atoms of each slab alone, for up to three pairs of endings. The values are those of the pair with the highest work of separation less the cost of its two cuts, which is the potential's less what the bare slabs gain in DFT. Band edges are those of the unstrained bulk crystals in HSE06, plus any spin–orbit shift from r²SCAN in VASP, lined up by the atoms' potentials in each slab's middle, and followed to the interface along any field there.", "check_against_measurements": {"summary": "The valence offsets were compared with published measurements on 103 pairs, whatever face was measured, and the conduction offsets on 40, many of them derived from measured gaps. They were 0.91 and 0.93 eV off (root mean square). Half of the valence offsets were within 0.38 eV, but 19 missed by over 1 eV, and the worst by 3.9 eV. Sorted afterwards, those with a face that is said to be made neutral by a partly filled plane, or with a warning of a field, did no better than predicting no change, and those with a gap of over 6 eV were about 1.2 eV off. The work and the dipole are unchecked. About a fifth of the library was added after this comparison: most of its magnets, ordered alloys and semimetals, every crystal of over 24 atoms, and those with Pr, Nd or a noble gas.", "properties": {"valence offset": {"bar": "missed, with a mean error in a change of 0.92 eV, against a bar of 0.35 and 1.76 for predicting no change", "least_change_taken_as_resolved": "0.95 eV"}, "conduction offset": {"bar": "missed, with a mean error in a change of 0.70 eV, against a bar of 0.35 and 1.42 for predicting no change", "least_change_taken_as_resolved": "0.95 eV"}}}, "warnings": ["Nothing tests how far the two crystals would react in time, or whether this interface could be grown. Other faces, endings or oxygen contents can give very different values."], "caution": "Some of these results are doubtful; see the notes after them.", "substrate": {"formula": "CaSb2O6", "space_group": "P-31m", "lattice_lengths_A": [5.253, 5.253, 4.989], "face": "(10-12)", "cells_in_the_ending": 1, "outer_planes_before_relaxing": "SbO, O₂ at 0.7 Å, CaO at 1.0 Å, O at 1.4 Å (the cut goes through a plane of SbO₂, and leaves it partly filled, with SbO)", "on_the_relaxed_bare_face": "each element's outermost atom lies at a depth of 0.0 Å for O, 0.8 Å for Sb and 1.2 Å for Ca", "hse06_gap_eV": 4.8, "r2scan_rvv10_gap_without_spin_orbit_coupling_eV": 3.64, "spin_orbit_coupling_included": true, "bare_ionisation_energy_eV": 8.83, "bare_electron_affinity_eV": 4.03}, "film": {"formula": "Rb2PtC2", "space_group": "P-3m1", "lattice_lengths_A": [5.352, 5.352, 5.191], "face": "(10-10)", "cells_in_the_ending": 1, "outer_planes_before_relaxing": "Rb, PtC₂ at 1.5 Å", "on_the_relaxed_bare_face": "each element's outermost atom lies at a depth of 0.0 Å for Rb, 1.4 Å for C and 1.4 Å for Pt", "note": "The lattice lengths are the unstrained crystal's, and the bare levels the strained film's.", "hse06_gap_eV": 1.49, "r2scan_rvv10_gap_without_spin_orbit_coupling_eV": 1.19, "spin_orbit_coupling_included": true, "bare_ionisation_energy_eV": 1.88, "bare_electron_affinity_eV": 0.39}, "fit": "2 cells of Rb₂PtC₂(10-10) on 1 of CaSb₂O₆(10-12), with [1-210] along [1-210], in 54.5 Å² and 131 atoms; the film is strained by +0.0% and −1.8% in the plane and +1.3% along its normal", "values": {"valence_offset_eV": 3.35, "conduction_offset_eV": 0.03, "work_of_separation_J_per_m2": 0.85, "shortest_distance_across_A": 2.6, "interface_dipole_eV": -3.6, "alignment": "between types I and II, as the two conduction edges are nearly level"}, "standard_errors": {}, "definitions": {"valence_offset_eV": "The film's valence edge less the substrate's.", "conduction_offset_eV": "The film's conduction edge less the substrate's.", "work_of_separation_J_per_m2": "The energy to part the interface into two relaxed slabs, with the film still strained.", "shortest_distance_across_A": "The shortest distance between an atom of the substrate and one of the film.", "interface_dipole_eV": "How far joining raises the film's levels against the substrate's, from where a common vacuum level puts them."}, "search": ["the learned potential PET-MAD, with D3's dispersion, relaxed 32 placings, and has a work of separation of 0.93 J/m² for this one", "CaSb₂O₆ ends, before relaxing and in one cell of its face, in SbO, O₂ at 0.7 Å, CaO at 1.0 Å, O at 1.4 Å (the cut goes through a plane of SbO₂, and leaves it partly filled, with SbO)", "Rb₂PtC₂ ends, before relaxing and in one cell of its face, in Rb, PtC₂ at 1.5 Å"], "other_endings": [], "bonding": "shortest distance across 2.60 Å (Rb–O, the film's atom first); contacts within 1.17 times their covalent radii and 0.7 Å of both atoms' shortest: Rb–O 7.3 per nm² at 2.60–2.75 Å, Pt–Sb 1.8 per nm² at 2.69 Å", "structure": {"cell_A": [[5.253, 0.0, 0.0], [0.0, 10.377, 0.0], [0.0, 0.0, 56.0]], "symbols": "O Sb O O Ca O O Sb O O Sb O O Ca O O Sb O O Sb O O Ca O O Sb O O Sb O O Ca O O Sb O O Sb O O Ca O O Sb O O Sb O O Ca O O Sb O O Sb O O Ca O O Sb O O Sb O O Ca O O Sb O O Sb O O Ca O O Sb O Rb Pt C C Rb Rb Pt C C Rb Rb Pt C C Rb Rb Pt C C Rb Rb Pt C C Rb Rb Pt C C Rb Rb Pt C C Rb Rb Pt C C Rb Rb Pt C C Rb Rb Pt C C Rb", "substrate_atoms": 81, "positions_from_the_learned_potential_A": [[0.46, 4.65, 6.74], [0.31, 2.86, 7.52], [4.8, 1.28, 6.91], [3.6, 6.51, 7.52], [5.19, 9.67, 7.94], [1.99, 2.41, 8.12], [0.93, 7.49, 8.07], [5.2, 5.73, 8.36], [4.58, 3.85, 8.89], [3.24, 9.0, 8.93], [2.6, 7.09, 9.11], [1.62, 5.38, 9.41], [0.94, 0.02, 9.84], [2.64, 3.29, 10.04], [4.27, 6.44, 10.02], [3.6, 1.06, 10.4], [2.62, 9.73, 10.69], [1.91, 7.88, 10.84], [0.7, 2.53, 11.23], [5.24, 0.68, 11.46], [4.28, 9.32, 11.71], [3.61, 4.02, 12.03], [5.24, 7.16, 12.11], [1.66, 0.02, 12.33], [0.97, 5.05, 12.6], [5.25, 3.34, 12.91], [4.56, 1.48, 13.13], [3.32, 6.52, 13.41], [2.63, 4.67, 13.63], [1.66, 2.95, 13.94], [0.97, 7.99, 14.21], [2.63, 0.81, 14.36], [4.29, 4.01, 14.52], [3.59, 9.04, 14.79], [2.63, 7.33, 15.09], [1.93, 5.47, 15.32], [0.69, 0.13, 15.59], [0.0, 8.66, 15.82], [4.29, 6.94, 16.12], [3.59, 1.6, 16.4], [5.25, 4.8, 16.55], [1.66, 7.99, 16.7], [0.97, 2.66, 16.98], [5.25, 0.94, 17.28], [4.56, 9.46, 17.51], [3.32, 4.12, 17.78], [2.63, 2.27, 18.01], [1.66, 0.55, 18.31], [0.97, 5.59, 18.59], [2.63, 8.79, 18.74], [4.29, 1.61, 18.89], [3.59, 6.64, 19.16], [2.63, 4.93, 19.47], [1.93, 3.07, 19.69], [0.69, 8.11, 19.97], [0.0, 6.26, 20.2], [4.29, 4.54, 20.5], [3.58, 9.6, 20.75], [5.25, 2.44, 20.89], [1.66, 5.61, 21.09], [0.92, 0.29, 21.38], [5.24, 8.91, 21.63], [4.54, 7.08, 21.88], [3.31, 1.74, 22.16], [2.61, 10.26, 22.34], [1.63, 8.57, 22.71], [0.94, 3.23, 22.96], [2.61, 6.45, 23.26], [4.24, 9.56, 23.23], [3.59, 4.29, 23.58], [2.62, 2.57, 23.83], [2.02, 0.65, 24.1], [0.64, 5.84, 24.42], [0.01, 3.94, 24.61], [4.26, 2.18, 24.92], [3.24, 6.97, 25.46], [0.04, 0.07, 24.98], [1.6, 3.08, 25.42], [0.4, 8.46, 25.87], [5.0, 6.67, 26.05], [4.74, 4.68, 26.35], [2.8, 5.15, 49.26], [0.17, 7.01, 47.81], [0.17, 3.79, 47.8], [0.17, 5.05, 47.77], [2.79, 3.1, 46.19], [0.16, 5.42, 44.72], [2.74, 6.88, 43.15], [2.67, 3.66, 43.16], [2.81, 4.92, 43.15], [0.1, 3.16, 41.57], [2.75, 5.44, 40.04], [0.12, 6.88, 38.46], [0.04, 3.66, 38.46], [0.18, 4.92, 38.45], [2.72, 3.16, 36.88], [0.12, 5.44, 35.35], [2.74, 6.88, 33.76], [2.67, 3.66, 33.77], [2.81, 4.92, 33.76], [0.07, 3.19, 32.27], [2.72, 5.57, 30.57], [0.05, 6.86, 28.77], [0.12, 3.67, 29.34], [0.1, 4.92, 29.13], [2.77, 3.42, 27.7], [2.8, 10.34, 49.26], [0.17, 1.82, 47.81], [0.17, 8.97, 47.8], [0.17, 10.24, 47.77], [2.79, 8.29, 46.19], [0.16, 0.24, 44.72], [2.74, 1.69, 43.15], [2.67, 8.85, 43.16], [2.81, 10.1, 43.15], [0.1, 8.34, 41.57], [2.75, 0.25, 40.04], [0.12, 1.69, 38.46], [0.04, 8.85, 38.46], [0.18, 10.1, 38.45], [2.72, 8.34, 36.88], [0.12, 0.25, 35.35], [2.74, 1.69, 33.76], [2.67, 8.85, 33.77], [2.81, 10.1, 33.76], [0.07, 8.41, 32.1], [2.71, 0.28, 30.63], [0.1, 1.68, 29.3], [0.04, 8.83, 28.95], [0.07, 10.08, 29.12], [2.67, 9.02, 27.18]], "relaxed_positions_A": [[0.46, 4.65, 6.74], [0.31, 2.86, 7.52], [4.8, 1.28, 6.91], [3.6, 6.51, 7.52], [5.19, 9.67, 7.94], [1.99, 2.41, 8.12], [0.93, 7.49, 8.07], [5.2, 5.73, 8.36], [4.58, 3.85, 8.89], [3.24, 9.0, 8.93], [2.6, 7.09, 9.11], [1.62, 5.38, 9.41], [0.94, 0.02, 9.84], [2.64, 3.29, 10.04], [4.27, 6.44, 10.02], [3.6, 1.06, 10.4], [2.62, 9.73, 10.69], [1.91, 7.88, 10.84], [0.7, 2.53, 11.23], [5.24, 0.68, 11.46], [4.28, 9.32, 11.71], [3.61, 4.02, 12.03], [5.24, 7.16, 12.11], [1.66, 0.02, 12.33], [0.97, 5.05, 12.6], [5.25, 3.34, 12.91], [4.56, 1.48, 13.13], [3.32, 6.52, 13.41], [2.63, 4.67, 13.63], [1.66, 2.95, 13.94], [0.97, 7.99, 14.21], [2.63, 0.81, 14.36], [4.29, 4.01, 14.52], [3.59, 9.04, 14.79], [2.63, 7.33, 15.09], [1.93, 5.47, 15.32], [0.69, 0.13, 15.59], [0.0, 8.66, 15.82], [4.29, 6.94, 16.12], [3.59, 1.6, 16.4], [5.25, 4.8, 16.55], [1.66, 7.99, 16.7], [0.97, 2.66, 16.98], [5.25, 0.94, 17.28], [4.56, 9.46, 17.51], [3.32, 4.12, 17.78], [2.63, 2.27, 18.01], [1.66, 0.55, 18.31], [0.97, 5.59, 18.59], [2.63, 8.79, 18.74], [4.29, 1.61, 18.89], [3.59, 6.64, 19.16], [2.63, 4.93, 19.47], [1.93, 3.07, 19.69], [0.69, 8.11, 19.97], [0.0, 6.26, 20.2], [4.29, 4.54, 20.5], [3.58, 9.59, 20.74], [5.25, 2.44, 20.92], [1.66, 5.61, 21.08], [0.93, 0.28, 21.36], [5.24, 8.91, 21.63], [4.54, 7.07, 21.87], [3.3, 1.74, 22.13], [2.61, 10.26, 22.33], [1.63, 8.57, 22.69], [0.95, 3.23, 22.95], [2.62, 6.46, 23.31], [4.24, 9.57, 23.22], [3.59, 4.27, 23.55], [2.62, 2.57, 23.81], [2.01, 0.65, 24.07], [0.65, 5.81, 24.42], [0.01, 3.93, 24.6], [4.26, 2.16, 24.88], [3.27, 6.95, 25.45], [0.04, 0.05, 25.0], [1.6, 3.06, 25.4], [0.44, 8.43, 25.8], [5.02, 6.65, 26.06], [4.72, 4.65, 26.32], [2.81, 5.16, 49.24], [0.19, 7.02, 47.8], [0.19, 3.79, 47.78], [0.19, 5.06, 47.75], [2.81, 3.1, 46.17], [0.18, 5.43, 44.71], [2.76, 6.89, 43.13], [2.69, 3.67, 43.14], [2.83, 4.92, 43.13], [0.12, 3.16, 41.55], [2.77, 5.44, 40.02], [0.13, 6.89, 38.44], [0.06, 3.67, 38.45], [0.2, 4.92, 38.44], [2.74, 3.16, 36.86], [0.14, 5.44, 35.33], [2.76, 6.89, 33.75], [2.69, 3.67, 33.75], [2.83, 4.92, 33.74], [0.09, 3.19, 32.27], [2.74, 5.51, 30.59], [0.07, 6.85, 28.73], [0.13, 3.64, 29.27], [0.12, 4.9, 29.08], [2.76, 3.42, 27.7], [2.81, 10.35, 49.24], [0.19, 1.83, 47.8], [0.19, 8.98, 47.78], [0.19, 10.25, 47.75], [2.81, 8.29, 46.17], [0.18, 0.24, 44.71], [2.76, 1.7, 43.13], [2.69, 8.86, 43.14], [2.83, 10.11, 43.13], [0.12, 8.35, 41.55], [2.77, 0.26, 40.02], [0.13, 1.7, 38.44], [0.06, 8.86, 38.45], [0.2, 10.11, 38.44], [2.74, 8.35, 36.86], [0.14, 0.26, 35.33], [2.76, 1.7, 33.75], [2.69, 8.86, 33.75], [2.83, 10.11, 33.74], [0.09, 8.45, 32.14], [2.71, 0.28, 30.64], [0.1, 1.67, 29.25], [0.04, 8.83, 28.92], [0.07, 10.09, 29.07], [2.66, 8.98, 27.2]], "largest_force_eV_per_A": 0.023}, "notes_on_the_results": {"warnings": ["CaSb₂O₆'s bare levels, and so the dipole, are those of its partly filled plane, and may be far from a real surface's. So may the line-up, where the crystals hardly bond."]}, "run_times": ["structure search with the learned potential PET-MAD and D3 (131 atoms): 519 s on 16 vCPUs (AMD EPYC).", "r²SCAN+rVV10 potentials and edges of a bulk crystal in our DFT code, 2 runs (5 to 9 atoms): 4 s each on 16 vCPUs (AMD EPYC).", "HSE06 band edges of a bulk crystal in our DFT code, 2 runs (5 to 9 atoms): 6 to 10 s each on 16 vCPUs (AMD EPYC).", "r²SCAN+rVV10 relaxation of a slab in our DFT code, 3 runs (50 to 131 atoms): 81 to 600 s each on 16 vCPUs (Intel Xeon).", "r²SCAN+rVV10 single point of a slab in our DFT code, 3 runs (50 to 131 atoms): 47 to 142 s each on 16 vCPUs (Intel Xeon)."]}